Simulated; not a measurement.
{"formula": "Zn(AsF6)F", "space_group": "Imma", "property": "dielectric response", "method": {"name": "r²SCAN perturbation theory, at 0 K", "program": "dft", "known_error": "In our tests against measurements, in r²SCAN, electronic permittivities of main-group and closed-shell compounds were typically 4% too high (65 crystals), and static ones under 20 were 4% off (85, mostly measured at room temperature)."}, "notes": ["The indices and the reflectance, at normal incidence, hold well below the gap and above the vibrations, and the polarisability is by Clausius and Mossotti's relation. A single permittivity is a mean over directions, and the single index and the reflectance follow from the mean electronic permittivity. The principal indices are listed lowest first, and the birefringence is their spread.", "Tensors have x along a and y in the plane of a and b, and a Born tensor is that of the atom at its site's listed position, with a row for each direction of the field. An element's sites are numbered in the structure's order.", "The listed frequencies are harmonic, at Γ and transverse, with each degenerate set given once. Stability away from Γ wasn't calculated.", "The remaining notes are on the crystal's structure and ground state.", "The gap of a halide in r²SCAN is typically 25 to 35% too narrow, by our tests."], "values": {"static_permittivity": 5.81, "electronic_permittivity": 1.99, "ionic_permittivity": 3.82, "refractive_index": 1.41, "principal_refractive_indices": [1.388, 1.42, 1.422], "birefringence": 0.035, "reflectance_below_the_gap": 0.029, "electronic_polarisability_Å3_per_formula_unit": 7.51, "static_permittivity_tensor": [[4.65, 0, 0], [0, 8.71, 0], [0, 0, 4.07]], "electronic_permittivity_tensor": [[2.02, 0, 0], [0, 2.02, 0], [0, 0, 1.93]], "born_charges_e": [{"site": "Zn", "mean": 2.29, "tensor": [[2.48, 0, 0.29], [0, 2.42, 0], [0.23, 0, 1.96]]}, {"site": "As", "mean": 3.92, "tensor": [[3.98, 0, 0], [0, 4.25, 0.29], [0, 0.72, 3.54]]}, {"site": "F1", "mean": -0.98, "tensor": [[-1.54, 0, 0], [0, -0.72, 0], [0, 0, -0.66]]}, {"site": "F2", "mean": -0.73, "tensor": [[-0.59, 0, 0], [0, -0.62, 0], [0, -0.01, -0.99]]}, {"site": "F3", "mean": -0.94, "tensor": [[-0.93, -0.44, -0.16], [-0.45, -1.18, -0.31], [-0.19, -0.36, -0.71]]}], "infrared_active_frequencies_cm-1": [52, 62, 90, 117, 131, 148, 167, 184, 226, 243, 248, 270, 377, 378, 390, 395, 398, 399, 594, 622, 628, 631, 762, 770], "permittivity_that_each_adds": [0.27, 0.03, 0.01, 0.56, 1.7, 0.4, 0.09, 0.0, 0.0, 0.06, 0.0, 0.05, 0.06, 0.08, 0.05, 0.0, 0.06, 0.01, 0.13, 0.14, 0.06, 0.02, 0.05, 0.0], "other_optical_frequencies_cm-1": [56, 66, 68, 101, 103, 109, 139, 143, 153, 211, 247, 279, 329, 342, 364, 371, 377, 386, 411, 460, 510, 578, 589, 610, 623, 684, 685], "highest_polar_longitudinal_frequency_cm-1": 795}, "structure": {"cell": {"a": 7.064, "b": 10.792, "c": 6.656}, "sites": [["Zn", "4c", 0.25, 0.25, 0.25], ["As", "4a", 0, 0, 0], ["F", "4e", 0, 0.25, 0.3457], ["F", "8h", 0, 0.0249, 0.7475], ["F", "16j", 0.1768, 0.1141, 0.0288]], "relaxed_in": "r²SCAN", "starting_structure": "a guess, made by putting other elements into another crystal's structure, and relaxing or resizing it with learned potentials"}, "ground_state": {"method": "r²SCAN", "program": "dft", "energy_above_hull_meV_per_atom": 1, "magnetic_order": "none"}, "notes_on_the_results": {"notes": ["Of the 3.82 that the ions add to the mean permittivity, 1.70 comes from the vibration at 131 cm⁻¹ (kinetic energy 51% F and 47% Zn), 0.56 from that at 117 cm⁻¹ (75% Zn and 22% F) and 0.40 from that at 148 cm⁻¹ (50% Zn and 46% F). The lowest vibration that adds 0.1 or more is at 52 cm⁻¹ (51% F, 34% As and 14% Zn), and adds 0.27. The polar vibrations' mean frequency, weighted by what each adds and taken over inverse squares, is 118 cm⁻¹.", "The lowest optical vibration's kinetic energy is 51% F, 34% As and 14% Zn, and the highest one's 68% F and 32% As.", "The structure's symmetry forbids piezoelectricity."]}, "run_times": {"this_property": ["r²SCAN DFPT Γ-point phonons, permittivity and Born charges with their ground state (18 atoms, 48 k-points, further k-points of its own for the field's response): 41 s on 16 vCPUs (AMD EPYC)."]}}